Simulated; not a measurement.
{"formula": "Y2Te", "space_group": "Pnma", "property": "orbital make-up of the electronic states", "method": {"name": "r²SCAN+rVV10, with Löwdin's projections of the states", "program": "our DFT code", "known_error": "In our tests on 61 crystals, our DFT code and VASP agreed within 0.05 eV on a centre and 1 point on a share nine times in ten, but another choice of orbitals often changes a share by 10 to 60% of itself, and typically moves a centre by 0.1 eV, or by 0.3 for an early metal's d and 0.7 for a metal's p."}, "notes": ["Our DFT code projects the states on free atoms' orbitals, made orthogonal by Löwdin's method, and our own script averages over energy, so counts and shares are approximate.", "A shell's centre is the mean energy of the middle 80% of its filled states, over all its element's atoms, and its marks are the means around their 10% and 90% points. Its count includes its share of the bonds, so a formally empty shell has one too.", "Energies are from the Fermi level, and states are counted down to −17 eV. A shell may have gaps between its marks, so its centre is a mean and needn't be a level. Weight in a distant band can pull a mark far out, and the centre too.", "Densities of states are of both spins, and are converged to about 5%, except beside narrow peaks and in dips. Those at the Fermi level are averaged over about 0.1 eV, so beside a steep edge they take in its tail.", "The rest of the states lies in shells that aren't named, such as most elements' outer s, or in no orbital, as between the atoms. Most metals' empty p shells aren't projected on, so their neighbours' counts and shares take in part of that weight.", "The d shell of Y is wide enough to take in part of the neighbours' states, so its weight in the filled states and at the Fermi level can be too high.", "These states are calculated without spin–orbit coupling, which would split Te 5p."], "caution": "The crystal's structure or ground state is in some doubt; see the notes after the results.", "structure": {"cell": {"a": 21.878, "b": 4.096, "c": 11.56}, "sites": [["Y", "4c", 0.0159, 0.25, 0.1124], ["Y", "4c", 0.1094, 0.25, 0.8488], ["Y", "4c", 0.1581, 0.25, 0.5402], ["Y", "4c", 0.2673, 0.25, 0.2637], ["Y", "4c", 0.3528, 0.25, 0.5841], ["Y", "4c", 0.4661, 0.25, 0.8868], ["Te", "4c", 0.1265, 0.25, 0.2848], ["Te", "4c", 0.2398, 0.25, 0.9777], ["Te", "4c", 0.4296, 0.25, 0.1531]], "relaxed_in": "r²SCAN+rVV10", "starting_structure": "a guess, made by putting other elements into another crystal's structure, and relaxing or resizing it with learned potentials"}, "values": {"filled_shells": {"Y 4d": {"electrons_per_atom": 2.2, "centre_eV": -1.7, "lower_mark_eV": -6.4, "upper_mark_eV": -0.2}, "Te 5s": {"electrons_per_atom": 1.6, "centre_eV": -12.58, "lower_mark_eV": -12.9, "upper_mark_eV": -12.0}, "Te 5p": {"electrons_per_atom": 4.4, "centre_eV": -4.36, "lower_mark_eV": -5.4, "upper_mark_eV": -3.1}}, "states_at_the_fermi_level_per_eV_per_atom": 0.66, "mean_states_per_eV_per_atom_in_ranges_from_the_fermi_level": {"−1.5 to 0 eV": 0.81, "−0.3 to 0 eV": 0.78, "0 to 0.3 eV": 0.69, "0 to 1.5 eV": 0.74}, "shares_at_the_fermi_level_percent": {"Y 4d": 87, "Te 5p": 3, "the rest": 10}, "states_at_the_fermi_level_per_eV_per_atom_of_its_element": {"Y 4d": 0.85, "Te 5s": 0.01, "Te 5p": 0.054}}, "ground_state": {"method": "r²SCAN+rVV10", "program": "our DFT code", "energy_above_hull_meV_per_atom": 1, "magnetic_order": "ferromagnetic", "kind_of_order_is_decided_in_this_method": false}, "notes_on_the_results": {"notes": ["Within 1.5 eV of the Fermi level the density of states, per eV and atom and averaged over about 0.1 eV, is highest (1.27) at −0.65 eV. Within 1.5 eV of the Fermi level it is lowest (0.33) at the lower end of that range.", "The remaining notes are on the crystal's structure and ground state.", "The magnetic order is undecided, since the lowest states are too close to rank with confidence. DFT often gives a metal weak moments that the real one lacks, so this one's may not be real."]}, "run_times": {"this_property": ["Our DFT code, r²SCAN+rVV10 single point with density of states (36 atoms, 81 k-points, 288-point k-mesh for the density of states, spin-polarised): 17 min on 16 vCPUs (Intel Xeon)."]}}